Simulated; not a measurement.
{"series": "Adsorption of the radicals CH3, NH2, OH and F on Ru(0001), with a quarter layer of O in hcp hollows (2×2), beyond DFT", "what_changes": "the element", "about": "These values are gathered from the members' own records, and the series may have further members that aren't given here. A pair of members is compared in the methods that have both. The methods disagree on it if two put it in opposite orders, each by more than any stated margin, and it's otherwise too close to tell if one is within that margin. Signs are counted likewise. A percentage is null where the mean size is within the margin. Agreement between methods doesn't show that they're right.", "quantities": [{"quantity": "adsorption energy, in eV", "methods_and_checks": ["Plane-wave PAW DFT, with one adsorbate in a periodic slab's cell. A learned potential proposed the poses, r²SCAN+rVV10 relaxed the best, and the other functionals took its lowest structure, which they relaxed again on metals and left as it was elsewhere, so another form may be lower in them. Each value is for the lowest structure found in which the adsorbate stays whole, counted from the clean slab and the free adsorbate, and is negative for binding. A member that reacted in every start, or in effect in its lowest structure, is missing. Reactions weren't searched for and no barrier was calculated, so a member with no remark on a lower product may be only metastable too. Members can also differ in their cell, as each one's coverage shows, and unlike surfaces in their slab's thickness and in how fully they're ended. The methods beyond DFT are single points on r²SCAN+rVV10's structures. The RPA takes the whole slab and PBEsol's orbitals, and rSE adds renormalised single excitations. A CCSD(T)-corrected value is RPA+rSE's on the slab, or failing that r²SCAN+rVV10's, plus CCSD(T)'s difference from it on a capped cluster."], "members": [{"member": "NH2", "note": "1.0 per nm²; N bonded to the surface's Ru at 2.07 Å; in r²SCAN+rVV10 its class is unchecked against measurements; in RPA its class is unchecked against measurements", "RPA": -2.83, "r²SCAN+rVV10": -3.06, "rev-vdW-DF2": -3.14, "vdW-DF2": -2.53, "RPBE": -2.41}, {"member": "F", "note": "1.0 per nm²; F bonded to the surface's Ru at 1.92 Å; in r²SCAN+rVV10 its class is unchecked against measurements; in RPA its class is unchecked against measurements", "RPA": -3.22, "r²SCAN+rVV10": -4.08, "rev-vdW-DF2": -4.21, "vdW-DF2": -3.96, "RPBE": -3.73}], "agreement": {"margin": 0.05, "all methods": {"on_each_member's_sign": {"agree": 2, "disagree": 0}, "on_each_pair's_order": {"agree": 1, "disagree": 0}}, "r²SCAN+rVV10 against RPA": {"on_each_member's_sign": {"agree": 2, "disagree": 0}, "on_each_pair's_order": {"agree": 1, "disagree": 0}, "mean_difference": -0.545, "mean_absolute_difference_as_percent_of_the_mean_size": 18.0, "mean_absolute_difference_in_changes_between_members_as_percent_of_their_mean_size": 161.5}, "rev-vdW-DF2 against RPA": {"on_each_member's_sign": {"agree": 2, "disagree": 0}, "on_each_pair's_order": {"agree": 1, "disagree": 0}, "mean_difference": -0.65, "mean_absolute_difference_as_percent_of_the_mean_size": 21.5, "mean_absolute_difference_in_changes_between_members_as_percent_of_their_mean_size": 174.4}, "vdW-DF2 against RPA": {"on_each_member's_sign": {"agree": 2, "disagree": 0}, "on_each_pair's_order": {"agree": 1, "disagree": 0}, "mean_difference": -0.22, "mean_absolute_difference_as_percent_of_the_mean_size": 17.2, "mean_absolute_difference_in_changes_between_members_as_percent_of_their_mean_size": 266.7}, "RPBE against RPA": {"on_each_member's_sign": {"agree": 2, "disagree": 0}, "on_each_pair's_order": {"agree": 1, "disagree": 0}, "mean_difference": -0.045, "mean_absolute_difference_as_percent_of_the_mean_size": 15.4, "mean_absolute_difference_in_changes_between_members_as_percent_of_their_mean_size": 238.5}}}]}